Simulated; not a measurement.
{"material": "Fd-3m CoAl₂O₄(111) on R-3m RbTmO₂(0001)", "family": "junctions of semiconductors and insulators", "design": {"substrate": "RbTmO2", "film": "CoAl2O4", "fit": 1}, "method": "One abrupt interface between two stoichiometric slabs in vacuum, at 0 K, with the film strained to the substrate. Indices are on the axes of each space group's standard setting. Each crystal was relaxed beforehand in r²SCAN+rVV10 in VASP. The learned potential PET-MAD ranked its faces and endings, and with D3 chose the arrangement, and but for magnetic metals and some other magnets set the film's thinning and inner displacements and each slab's far face, which DFT holds as they are. r²SCAN+rVV10 in our DFT code (PAW, 480 eV, dipole correction) relaxed up to 6 Å on each side of the interface, and the same atoms of each slab alone, for up to three pairs of endings. The values are those of the pair with the highest work of separation less the cost of its two cuts, which is the potential's less what the bare slabs gain in DFT. Band edges are those of the unstrained bulk crystals in HSE06, plus any spin–orbit shift from r²SCAN in VASP, lined up by the atoms' potentials in each slab's middle, and followed to the interface along any field there.", "check_against_measurements": {"summary": "The valence offsets were compared with published measurements on 103 pairs, whatever face was measured, and the conduction offsets on 40, many of them derived from measured gaps. They were 0.91 and 0.93 eV off (root mean square). Half of the valence offsets were within 0.38 eV, but 19 missed by over 1 eV, and the worst by 3.9 eV. Sorted afterwards, those with a face that is said to be made neutral by a partly filled plane, or with a warning of a field, did no better than predicting no change, and those with a gap of over 6 eV were about 1.2 eV off. The work and the dipole are unchecked. About a fifth of the library was added after this comparison: most of its magnets, ordered alloys and semimetals, every crystal of over 24 atoms, and those with Pr, Nd or a noble gas.", "properties": {"valence offset": {"bar": "missed, with a mean error in a change of 0.92 eV, against a bar of 0.35 and 1.76 for predicting no change", "least_change_taken_as_resolved": "0.95 eV"}, "conduction offset": {"bar": "missed, with a mean error in a change of 0.70 eV, against a bar of 0.35 and 1.42 for predicting no change", "least_change_taken_as_resolved": "0.95 eV"}}}, "known_limit": "Where our DFT code holds a lanthanide's 4f shell in the core, it uses pslibrary's PAW files with an added f projector. That projector was set by agreement with VASP, so a repeat in VASP isn't wholly independent. Our DFT code often warns that a k-mesh, which is shifted off Γ, lacks the crystal's symmetry. For 107 bulk crystals with that warning, the HSE06 gaps were within 0.1 eV of VASP's. Its effect on the slabs is untested.", "warnings": ["HSE06 can miss a magnet's gap by over 1 eV. It makes those of iron(III)'s and chromium(III)'s oxides too wide, and those of manganese(II)'s compounds too narrow.", "The 4f electrons of Tm are held in the core, as for a trivalent atom, by pslibrary's PAW files with an added f projector that was set by agreement with VASP.", "Nothing tests how far the two crystals would react in time, or whether this interface could be grown. Other faces, endings or oxygen contents can give very different values."], "caution": "Some of these results are doubtful; see the notes after them.", "substrate": {"formula": "RbTmO2", "space_group": "R-3m", "lattice_lengths_A": [3.403, 3.403, 19.381], "face": "(0001)", "cells_in_the_ending": 2, "outer_planes_before_relaxing": "Rb, O₂ at 2.1 Å", "on_the_relaxed_bare_face": "each element's outermost atom lies at a depth of 0.0 Å for Rb, 1.8 Å for O and 2.9 Å for Tm", "hse06_gap_eV": 5.12, "r2scan_rvv10_gap_without_spin_orbit_coupling_eV": 4.12, "spin_orbit_coupling_included": true, "bare_ionisation_energy_eV": 2.18, "bare_electron_affinity_eV": -2.94}, "film": {"formula": "CoAl2O4", "space_group": "Fd-3m", "lattice_lengths_A": [8.068, 8.068, 8.068], "face": "(111)", "cells_in_the_ending": 2, "outer_planes_before_relaxing": "O, Co at 0.6 Å, Al at 1.2 Å, Co at 1.8 Å", "on_the_relaxed_bare_face": "each element's outermost atom lies at a depth of 0.0 Å for O, 1.1 Å for Co and 1.2 Å for Al", "space_group_note": "The group is that without the spins. The cell was relaxed in a magnetic order of lower symmetry.", "note": "The lattice lengths are the unstrained crystal's, and the bare levels the strained film's.", "hse06_gap_eV": 5.09, "r2scan_rvv10_gap_without_spin_orbit_coupling_eV": 2.26, "spin_orbit_coupling_included": false, "bare_ionisation_energy_eV": 7.34, "bare_electron_affinity_eV": 2.25}, "fit": "2 cells of CoAl₂O₄(111) on 6 of RbTmO₂(0001), with [10-1] along [1-100], in 60.2 Å² and 184 atoms; the film is strained by +3.3% and +3.3% in the plane and −1.6% along its normal", "values": {"valence_offset_eV": -1.98, "conduction_offset_eV": -2.01, "work_of_separation_J_per_m2": 0.32, "shortest_distance_across_A": 2.93, "interface_dipole_eV": 3.18, "alignment": "staggered (type II), with the lower conduction edge in CoAl₂O₄ and the higher valence edge in RbTmO₂"}, "standard_errors": {"valence_offset_eV": 0.02, "conduction_offset_eV": 0.02, "interface_dipole_eV": 0.02}, "definitions": {"valence_offset_eV": "The film's valence edge less the substrate's.", "conduction_offset_eV": "The film's conduction edge less the substrate's.", "work_of_separation_J_per_m2": "The energy to part the interface into two relaxed slabs, with the film still strained.", "shortest_distance_across_A": "The shortest distance between an atom of the substrate and one of the film.", "interface_dipole_eV": "How far joining raises the film's levels against the substrate's, from where a common vacuum level puts them.", "standard_errors": "Rough allowances for tied endings, a field in a slab, charge in r²SCAN's bands or a semimetal's gap on the k-mesh. They aren't statistical, and leave out the method's own error."}, "search": ["the learned potential PET-MAD, with D3's dispersion, relaxed 32 placings of 2 pairs of endings, and has a work of separation of 0.54 J/m² for this one", "RbTmO₂(0001) is made neutral by a partly filled outer plane, and ends, before relaxing and in 2 cells of its face, in Rb, O₂ at 2.1 Å", "CoAl₂O₄(111) is made neutral by a partly filled outer plane, and ends, before relaxing and in 2 cells of its face, in O, Co at 0.6 Å, Al at 1.2 Å, Co at 1.8 Å", "the potential has no spin, and was given Y in place of Tm and Zn in place of Co"], "other_endings": ["in the same DFT with CoAl₂O₄ ending in O, Al at 1.2 Å, Co₂ at 1.8 Å, O₇ at 2.5 Å, which ranks 0.01 J/m² behind: valence offset −2.03 eV, conduction offset −2.06 eV, dipole +3.13 eV and work of separation 0.31 J/m², with a bare ionisation energy of 7.34 eV for CoAl₂O₄ and O–Rb nearest across (its joined cell's furthest atom, of Co, moved 1.49 Å; less sure, for next to no gap in the joined cell, states deep in a bare slab's gap, a rearranged joined cell and a rearranged bare slab)", "another pair of endings ties with the first, in this ranking or in the potential's alone, so its values could have come first"], "bonding": "shortest distance across 2.93 Å (O–Rb, the film's atom first); contacts within 1.17 times their covalent radii and 0.7 Å of both atoms' shortest: O–Rb 3.3 per nm² at 2.93–2.99 Å, Co–Rb 1.7 per nm² at 3.60 Å", "magnetism": ["bulk CoAl₂O₄ is antiferromagnetic, with 2.6 µB on Co, which came lowest from 2 collinear starts in VASP's r²SCAN before it was relaxed, by 16 meV for each magnetic atom; longer and non-collinear orders weren't tried, and the real crystal's may differ", "in our DFT code's spheres, which differ from VASP's, its magnetic atoms nearest the interface have 2.2 to 2.4 µB on Co, against 2.4 µB on Co at the bare face; inside the slab they have 2.4 µB on Co", "CoAl₂O₄'s cells are counted as magnetic ones, and its slab's moments needn't cancel", "with spins started as in the bulk, the joined cell has 0.8 µB, and its parts 0.0"], "moments_of_the_structures_atoms_bohr_magnetons": [-0.0, 0.0, 0.0, -0.0, -0.0, 0.0, 0.0, 0.0, -0.0, 0.0, 0.0, -0.0, -0.0, 0.0, 0.0, -0.0, 0.0, 0.03, 0.02, -0.0, -0.0, 0.04, 0.01, 0.0, -0.0, 0.0, 0.0, -0.0, -0.0, 0.0, 0.0, 0.0, -0.0, 0.0, 0.0, -0.0, -0.0, 0.0, 0.0, -0.0, 0.0, 0.03, 0.02, -0.0, -0.0, 0.03, 0.01, 0.0, -0.0, 0.0, 0.0, -0.0, 0.0, 0.0, 0.0, 0.0, -0.0, 0.0, 0.0, -0.0, -0.0, 0.0, 0.0, -0.0, 0.0, 0.03, 0.02, -0.0, -0.0, 0.04, 0.01, 0.0, -0.09, -2.34, 0.0, 2.38, 0.06, 0.08, 0.06, -0.03, -0.05, -0.01, -0.04, 0.0, 0.0, 0.0, 0.0, -0.0, -0.0, 0.06, 0.05, -0.06, -0.05, -0.05, -0.05, -0.05, -0.05, -2.41, -2.46, -0.0, -0.0, 2.44, 2.48, 0.05, 0.05, 0.05, 0.06, 0.05, 0.05, -0.07, -0.06, -0.0, -0.0, -0.0, 0.0, -0.0, -0.0, 0.06, 0.06, -0.05, -0.05, -0.05, -0.05, -0.05, -0.05, -2.44, -2.44, 0.0, -0.0, 2.44, 2.44, 0.05, 0.05, 0.05, 0.05, 0.05, 0.05, -0.06, -0.06, 0.0, -0.0, 0.0, -0.0, 0.0, 0.0, 0.06, 0.06, -0.05, -0.05, -0.05, -0.05, -0.05, -0.05, -2.44, -2.47, 0.0, 0.0, 2.44, 2.46, 0.05, 0.05, 0.06, 0.05, 0.06, 0.05, -0.06, -0.05, 0.0, -0.0, -0.0, 0.0, 0.0, -0.0, 0.01, 0.06, -0.03, -0.07, -0.04, 0.06, 0.04, -2.15, -0.0, 2.37, 0.07], "structure": {"cell_A": [[-5.105, -2.947, 0.0], [5.105, -8.842, 0.0], [0.0, 0.0, 56.0]], "symbols": "Rb O O Tm Tm O O Rb Rb O O Tm Tm O O Rb Rb O O Tm Tm O O Rb Rb O O Tm Tm O O Rb Rb O O Tm Tm O O Rb Rb O O Tm Tm O O Rb Rb O O Tm Tm O O Rb Rb O O Tm Tm O O Rb Rb O O Tm Tm O O Rb O Co Al Co O O O O O O O Al Al Al Al Al Al O O O O O O O O Co Co Al Al Co Co O O O O O O O O Al Al Al Al Al Al O O O O O O O O Co Co Al Al Co Co O O O O O O O O Al Al Al Al Al Al O O O O O O O O Co Co Al Al Co Co O O O O O O O O Al Al Al Al Al Al O O O O O O O Co Al Co O", "substrate_atoms": 72, "positions_from_the_learned_potential_A": [[-0.13, -5.97, 7.08], [-1.66, -6.85, 9.03], [-0.06, -3.96, 8.93], [1.71, -4.91, 10.04], [-1.71, -4.92, 10.18], [0.02, -5.88, 11.33], [1.66, -2.97, 11.28], [0.0, -3.93, 13.38], [-1.7, -6.88, 13.38], [-1.7, -4.91, 15.49], [1.7, -4.91, 15.49], [-3.4, -5.89, 16.61], [0.0, -5.89, 16.61], [0.0, -3.93, 17.73], [-1.7, -6.88, 17.73], [1.7, -4.91, 19.84], [-1.7, -4.91, 19.84], [-0.02, -5.9, 21.84], [-3.37, -5.88, 21.9], [-1.71, -6.89, 23.15], [0.02, -3.93, 23.03], [1.67, -4.94, 24.15], [-1.64, -4.88, 24.24], [0.1, -5.88, 26.16], [-1.83, -3.02, 7.08], [-3.36, -3.9, 9.03], [3.34, -9.86, 8.93], [0.0, -1.96, 10.04], [1.69, -10.81, 10.18], [-1.68, -2.93, 11.33], [5.07, -8.86, 11.28], [-1.7, -0.98, 13.38], [-3.4, -3.93, 13.38], [-3.4, -1.96, 15.49], [-0.0, -1.96, 15.49], [-5.1, -2.95, 16.61], [-1.7, -2.95, 16.61], [-1.7, -0.98, 17.73], [-3.4, -3.93, 17.73], [0.0, -1.96, 19.84], [-3.4, -1.96, 19.84], [-1.72, -2.96, 21.85], [-5.06, -2.93, 21.9], [-3.41, -3.94, 23.16], [-1.68, -0.98, 23.02], [-0.04, -1.99, 24.16], [-3.33, -1.93, 24.25], [-1.56, -2.89, 26.18], [1.58, -8.92, 7.08], [0.04, -9.8, 9.03], [1.64, -6.91, 8.93], [3.41, -7.85, 10.04], [-0.01, -7.86, 10.18], [1.72, -8.83, 11.33], [3.37, -5.91, 11.28], [1.7, -6.88, 13.38], [0.0, -9.82, 13.38], [-0.0, -7.86, 15.49], [3.4, -7.86, 15.49], [-1.7, -8.84, 16.61], [1.7, -8.84, 16.61], [1.7, -6.88, 17.73], [0.0, -9.82, 17.73], [3.4, -7.86, 19.84], [0.0, -7.86, 19.84], [1.69, -8.86, 21.84], [-1.66, -8.82, 21.89], [0.0, -9.83, 23.17], [1.72, -6.87, 23.01], [3.37, -7.88, 24.14], [0.07, -7.83, 24.23], [1.88, -8.72, 26.18], [-1.5, -7.6, 48.92], [-2.64, -6.61, 47.81], [-0.49, -8.19, 47.69], [3.1, -8.37, 46.97], [1.17, -8.28, 46.85], [-1.07, -1.1, 46.58], [-1.02, -9.67, 46.72], [1.34, -2.62, 46.66], [-1.02, -7.02, 46.42], [-3.63, -2.44, 46.56], [1.52, -5.34, 46.47], [-2.04, -2.29, 45.57], [0.57, -9.92, 45.6], [-4.43, -3.99, 45.89], [-1.93, -8.36, 45.45], [0.83, -3.93, 45.47], [0.62, -6.8, 45.59], [-0.2, -8.46, 44.61], [-0.35, -2.67, 44.76], [-0.07, -11.35, 44.52], [2.21, -6.76, 44.5], [2.15, -9.98, 44.47], [-0.0, -5.4, 44.47], [-2.91, -3.79, 44.57], [2.28, -4.14, 44.34], [3.18, -8.39, 43.89], [-1.9, -5.36, 43.93], [-3.7, -2.55, 43.32], [1.45, -5.48, 43.24], [-0.24, -8.45, 42.67], [-0.27, -2.55, 42.74], [2.95, -5.48, 42.07], [0.69, -10.1, 42.08], [0.68, -6.78, 42.08], [-2.16, -2.54, 42.07], [0.69, -4.2, 42.08], [-4.43, -3.84, 42.08], [3.13, -8.43, 41.96], [-1.97, -5.49, 41.96], [4.84, -8.44, 41.0], [2.29, -6.96, 41.0], [2.29, -9.91, 41.0], [-0.26, -5.49, 41.0], [-2.82, -4.02, 41.0], [2.29, -4.02, 41.0], [1.44, -5.49, 40.04], [-3.66, -2.55, 40.04], [1.63, -8.44, 39.93], [-1.22, -6.78, 39.92], [3.9, -7.14, 39.93], [-3.48, -5.49, 39.93], [-1.22, -0.88, 39.92], [-1.21, -4.2, 39.93], [-0.27, -8.43, 39.33], [-0.27, -2.54, 39.33], [3.14, -8.44, 38.71], [-1.97, -5.49, 38.71], [1.44, -5.49, 38.09], [-3.66, -2.55, 38.09], [-0.46, -5.48, 37.49], [2.39, -7.15, 37.49], [-2.73, -6.78, 37.49], [4.65, -8.43, 37.49], [-2.72, -4.2, 37.49], [2.38, -9.73, 37.49], [-0.27, -8.43, 37.38], [-0.27, -2.54, 37.38], [1.44, -8.44, 36.42], [-1.11, -6.96, 36.42], [3.99, -6.96, 36.42], [1.44, -2.54, 36.42], [-1.11, -1.07, 36.42], [-1.12, -4.02, 36.42], [-1.96, -5.49, 35.46], [3.14, -8.44, 35.46], [-1.78, -8.44, 35.34], [0.48, -3.83, 35.34], [0.5, -7.14, 35.34], [-1.78, -2.55, 35.34], [0.48, -9.72, 35.34], [0.5, -1.25, 35.34], [1.43, -5.47, 34.78], [-3.68, -2.55, 34.73], [-0.25, -8.43, 34.2], [-0.29, -2.56, 34.12], [-1.92, -5.47, 33.55], [3.28, -8.45, 33.51], [1.3, -2.63, 32.93], [-0.99, -7.12, 32.9], [-1.01, -3.86, 32.89], [1.32, -8.38, 33.07], [-0.96, -1.26, 32.83], [-0.9, -9.73, 32.93], [1.45, -5.42, 32.8], [-3.81, -2.56, 32.66], [-1.81, -8.49, 31.84], [0.54, -4.02, 31.84], [0.67, -6.96, 32.01], [-1.91, -2.5, 31.57], [0.78, -9.76, 31.98], [-4.36, -4.21, 31.85], [-0.17, -2.57, 30.85], [-0.07, -8.44, 30.93], [-0.01, -5.51, 30.7], [-2.85, -3.95, 30.82], [2.33, -4.34, 30.55], [2.28, -6.87, 30.99], [2.15, -9.97, 30.77], [-1.95, -5.55, 30.52], [1.53, -5.79, 29.77], [1.74, -8.43, 29.73], [1.49, -6.95, 28.49]], "relaxed_positions_A": [[-0.13, -5.97, 7.08], [-1.66, -6.85, 9.03], [-0.06, -3.96, 8.93], [1.71, -4.91, 10.04], [-1.71, -4.92, 10.18], [0.02, -5.88, 11.33], [1.66, -2.97, 11.28], [0.0, -3.93, 13.38], [-1.7, -6.88, 13.38], [-1.7, -4.91, 15.49], [1.7, -4.91, 15.49], [-3.4, -5.89, 16.61], [0.0, -5.89, 16.61], [0.0, -3.93, 17.73], [-1.7, -6.88, 17.73], [1.7, -4.91, 19.84], [-1.7, -4.91, 19.84], [-0.02, -5.9, 21.91], [-3.37, -5.88, 21.97], [-1.71, -6.88, 23.15], [0.01, -3.93, 23.03], [1.67, -4.94, 24.11], [-1.64, -4.87, 24.21], [0.1, -5.88, 26.11], [-1.83, -3.02, 7.08], [-3.36, -3.9, 9.03], [3.34, -9.86, 8.93], [0.0, -1.96, 10.04], [1.69, -10.81, 10.18], [-1.68, -2.93, 11.33], [5.07, -8.86, 11.28], [-1.7, -0.98, 13.38], [-3.4, -3.93, 13.38], [-3.4, -1.96, 15.49], [0.0, -1.96, 15.49], [-5.1, -2.95, 16.61], [-1.7, -2.95, 16.61], [-1.7, -0.98, 17.73], [-3.4, -3.93, 17.73], [0.0, -1.96, 19.84], [-3.4, -1.96, 19.84], [-1.72, -2.96, 21.92], [-5.07, -2.93, 21.97], [-3.41, -3.94, 23.15], [-1.69, -0.98, 23.02], [-0.04, -1.99, 24.13], [-3.33, -1.93, 24.21], [-1.6, -2.9, 26.11], [1.58, -8.92, 7.08], [0.04, -9.8, 9.03], [1.64, -6.91, 8.93], [3.41, -7.85, 10.04], [-0.01, -7.86, 10.18], [1.72, -8.83, 11.33], [3.37, -5.91, 11.28], [1.7, -6.88, 13.38], [0.0, -9.82, 13.38], [0.0, -7.86, 15.49], [3.4, -7.86, 15.49], [-1.7, -8.84, 16.61], [1.7, -8.84, 16.61], [1.7, -6.88, 17.73], [0.0, -9.82, 17.73], [3.4, -7.86, 19.84], [0.0, -7.86, 19.84], [1.69, -8.86, 21.91], [-1.66, -8.82, 21.96], [0.0, -9.83, 23.15], [1.72, -6.87, 23.01], [3.37, -7.88, 24.1], [0.07, -7.82, 24.2], [1.86, -8.7, 26.11], [-1.5, -7.61, 48.91], [-2.64, -6.61, 47.8], [-0.49, -8.19, 47.68], [3.09, -8.38, 46.96], [1.17, -8.29, 46.84], [-1.07, -1.11, 46.57], [-1.02, -9.67, 46.71], [1.33, -2.63, 46.65], [-1.03, -7.02, 46.41], [-3.63, -2.44, 46.55], [1.51, -5.35, 46.46], [-2.05, -2.3, 45.56], [0.56, -9.92, 45.59], [-4.44, -3.99, 45.88], [-1.94, -8.36, 45.44], [0.82, -3.93, 45.46], [0.61, -6.8, 45.58], [-0.21, -8.47, 44.6], [-0.36, -2.67, 44.75], [-0.07, -11.35, 44.51], [2.21, -6.77, 44.49], [2.14, -9.99, 44.46], [-0.01, -5.4, 44.46], [-2.91, -3.79, 44.56], [2.27, -4.15, 44.33], [3.18, -8.4, 43.88], [-1.91, -5.37, 43.92], [-3.71, -2.56, 43.31], [1.44, -5.48, 43.23], [-0.25, -8.45, 42.66], [-0.28, -2.56, 42.73], [2.94, -5.49, 42.06], [0.68, -10.1, 42.07], [0.67, -6.79, 42.07], [-2.16, -2.54, 42.06], [0.68, -4.21, 42.07], [-4.43, -3.84, 42.07], [3.13, -8.44, 41.95], [-1.98, -5.49, 41.95], [4.83, -8.44, 40.99], [2.28, -6.97, 40.99], [2.28, -9.92, 40.99], [-0.27, -5.5, 40.99], [-2.82, -4.02, 40.99], [2.28, -4.02, 40.99], [1.44, -5.5, 40.03], [-3.67, -2.55, 40.03], [1.62, -8.45, 39.92], [-1.22, -6.78, 39.91], [3.89, -7.15, 39.92], [-3.48, -5.5, 39.92], [-1.22, -0.89, 39.91], [-1.21, -4.2, 39.92], [-0.28, -8.44, 39.32], [-0.28, -2.55, 39.32], [3.13, -8.44, 38.7], [-1.97, -5.5, 38.7], [1.43, -5.5, 38.08], [-3.67, -2.55, 38.08], [-0.46, -5.49, 37.48], [2.38, -7.16, 37.48], [-2.73, -6.79, 37.48], [4.64, -8.44, 37.48], [-2.72, -4.21, 37.48], [2.37, -9.74, 37.48], [-0.28, -8.44, 37.37], [-0.28, -2.54, 37.37], [1.43, -8.44, 36.41], [-1.12, -6.97, 36.41], [3.98, -6.97, 36.41], [1.43, -2.55, 36.41], [-1.12, -1.07, 36.41], [-1.12, -4.02, 36.41], [-1.97, -5.5, 35.45], [3.14, -8.45, 35.45], [-1.78, -8.45, 35.33], [0.48, -3.83, 35.33], [0.49, -7.15, 35.33], [-1.78, -2.55, 35.33], [0.48, -9.73, 35.33], [0.49, -1.25, 35.33], [1.42, -5.47, 34.75], [-3.69, -2.55, 34.68], [-0.26, -8.44, 34.17], [-0.29, -2.57, 34.09], [-1.92, -5.48, 33.49], [3.27, -8.46, 33.48], [1.28, -2.63, 32.95], [-0.97, -7.16, 32.91], [-0.99, -3.85, 32.89], [1.31, -8.38, 33.07], [-0.97, -1.27, 32.82], [-0.91, -9.72, 32.91], [1.47, -5.43, 32.8], [-3.83, -2.56, 32.67], [-1.82, -8.49, 31.81], [0.56, -4.03, 31.81], [0.66, -6.96, 31.98], [-1.89, -2.49, 31.53], [0.8, -9.76, 31.97], [-4.33, -4.22, 31.84], [-0.15, -2.57, 30.83], [-0.06, -8.45, 30.92], [-0.0, -5.53, 30.73], [-2.83, -3.92, 30.82], [2.32, -4.36, 30.56], [2.27, -6.89, 30.97], [2.17, -9.96, 30.78], [-1.99, -5.53, 30.34], [1.51, -5.78, 29.76], [1.7, -8.41, 29.69], [1.48, -6.92, 28.48]], "largest_force_eV_per_A": 0.074}, "notes_on_the_results": {"warnings": ["Alone, the slab of RbTmO₂ has states deep in its gap, as a face that isn't fully reconstructed does. Its bare levels, the dipole and the work may therefore be far from a real surface's, and so may the line-up where the crystals hardly bond.", "Alone, the slab of CoAl₂O₄ has states deep in its gap, as a face that isn't fully reconstructed does. Its bare levels, the dipole and the work may therefore be far from a real surface's, and so may the line-up where the crystals hardly bond.", "The joined cell has next to no gap in r²SCAN, so the offsets depend on how the states there are filled.", "The joined cell has rearranged, moving an atom of Co in CoAl₂O₄ by 2.1 Å, and another search could end elsewhere.", "Alone, the slab of CoAl₂O₄ has rearranged, moving an atom of Co by 2.1 Å, much as in the joined cell. Its bare levels are that slab's, and the work is measured against it."]}, "run_times": ["structure search with the learned potential PET-MAD and D3 (184 atoms): 542 s on 16 vCPUs (AMD EPYC).", "r²SCAN+rVV10 potentials and edges of a bulk crystal in our DFT code, 2 runs (4 to 14 atoms): 5 to 10 s each on 16 vCPUs (AMD EPYC).", "HSE06 band edges of a bulk crystal in our DFT code (4 atoms): 40 s on 16 vCPUs (AMD EPYC).", "HSE06 band edges of a bulk crystal in our DFT code (14 atoms): 35 s on 16 vCPUs (AMD EPYC).", "r²SCAN+rVV10 relaxation of a slab in our DFT code, 6 runs (72 to 184 atoms): 56 to 8,436 s each on 16 vCPUs (AMD EPYC, Intel Xeon).", "r²SCAN+rVV10 single point of a slab in our DFT code, 5 runs (72 to 184 atoms): 18 to 2,550 s each on 16 vCPUs (AMD EPYC, Intel Xeon)."]}